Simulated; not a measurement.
{"formula": "Fr3NbTeS3", "space_group": "R3m", "property": "orbital make-up of the electronic states", "method": {"name": "r²SCAN+rVV10, with Löwdin's projections of the states", "program": "our DFT code", "known_error": "In our tests on 61 crystals, our DFT code and VASP agreed within 0.05 eV on a centre and 1 point on a share nine times in ten, but another choice of orbitals often changes a share by 10 to 60% of itself, and typically moves a centre by 0.1 eV, or by 0.3 for an early metal's d and 0.7 for a metal's p."}, "notes": ["Our DFT code projects the states on free atoms' orbitals, made orthogonal by Löwdin's method, and our own script averages over energy, so counts and shares are approximate.", "A shell's centre is the mean energy of the middle 80% of its filled states, over all its element's atoms, and its marks are the means around their 10% and 90% points. Its count includes its share of the bonds, so a formally empty shell has one too.", "Energies are from the valence-band top, and states are counted down to −17 eV. A shell may have gaps between its marks, so its centre is a mean and needn't be a level. Weight in a distant band can pull a mark far out, and the centre too.", "The shares of the highest filled and the lowest empty state are means over any states that are degenerate with them. Those within 0.3 eV can differ, since a flatter band nearby can outweigh that state.", "The rest of the states lies in shells that aren't named, such as most elements' outer s, or in no orbital, as between the atoms. Most metals' empty p shells aren't projected on, so their neighbours' counts and shares take in part of that weight.", "These states are calculated without spin–orbit coupling, which would split Te 5p.", "The remaining notes are on the crystal's structure and ground state.", "Nearly all the compounds of Fr from which the hull is built are copies of like elements' compounds, so a missing competing phase is likelier than usual.", "The gap in r²SCAN+rVV10 is typically 20 to 30% too narrow, by our tests.", "With spin–orbit coupling a gap in r²SCAN+rVV10 is usually too narrow, so it needn't be nearer the real one than the gap without."], "values": {"filled_shells": {"Nb 4d": {"electrons_per_atom": 3.9, "centre_eV": null, "lower_mark_eV": null, "upper_mark_eV": -1.4}, "Te 5s": {"electrons_per_atom": 1.8, "centre_eV": -9.45, "lower_mark_eV": -9.5, "upper_mark_eV": -8.0}, "Te 5p": {"electrons_per_atom": 4.9, "centre_eV": -0.58, "lower_mark_eV": -2.1, "upper_mark_eV": 0.0}, "S 3p": {"electrons_per_atom": 4.8, "centre_eV": -1.34, "lower_mark_eV": -2.2, "upper_mark_eV": -0.2}}, "shares_within_0.3_eV_of_the_valence_band_top_percent": {"Te 5p": 53, "S 3p": 40, "Nb 4d": 2, "the rest": 6}, "shares_within_0.3_eV_of_the_conduction_band_bottom_percent": {"Nb 4d": 57, "S 3p": 18, "Te 5p": 3, "the rest": 22}, "shares_of_the_highest_filled_state_percent": {"Te 5p": 66, "S 3p": 23, "Nb 4d": 4, "the rest": 6}, "shares_of_the_lowest_empty_state_percent": {"Nb 4d": 59, "S 3p": 14, "the rest": 26}}, "structure": {"cell": {"a": 11.124, "c": 8.878}, "sites": [["Fr", "9b", 0.1402, 0.8598, 0], ["Nb", "3a", 0, 0, 0.6139], ["Te", "3a", 0, 0, 0.3116], ["S", "9b", 0.2228, 0.7772, 0.3682]], "relaxed_in": "r²SCAN+rVV10", "starting_structure": "a guess, made by putting other elements into another crystal's structure, with its cell estimated from like compounds, by learned potentials and a fit to DFT's volumes"}, "ground_state": {"method": "r²SCAN+rVV10", "program": "our DFT code", "energy_above_hull_meV_per_atom": 45, "magnetic_order": "none"}, "notes_on_the_results": {"notes": ["Part of Nb 4d lies far down, among the s bands, which pull its lower mark down to −7.0 eV, and can pull its centre too, which comes out at −2.01 eV, so neither is given as a value."]}, "run_times": {"this_property": ["Our DFT code, r²SCAN+rVV10 single point with density of states (8 atoms, 4×4×4 k-mesh, 9×9×9 k-mesh for the density of states): 40 s on 16 vCPUs (Intel Xeon)."]}}